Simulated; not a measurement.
{"material": "Pm-3m Ni₃Si(100) on I4₁/amd TiO₂(112)", "family": "metals on semiconductors and insulators", "design": {"substrate": "TiO2 I4_1/amd", "film": "Ni3Si", "fit": 1}, "method": "One abrupt interface between two stoichiometric slabs in vacuum, at 0 K, with the film strained to the substrate. Each crystal was relaxed beforehand in r²SCAN+rVV10 in VASP. The learned potential PET-MAD ranked its faces and endings, and with D3 chose the arrangement, and but for a ferromagnet set the film's thinning and inner displacements and each slab's far face, which DFT holds as they are. r²SCAN+rVV10 in our DFT code (PAW, 480 eV, dipole correction) relaxed up to 6 Å on each side of the interface, and the same atoms of each slab alone, for up to three pairs of endings. The values are those of the pair with the highest work of separation less what its two cuts cost in the potential. Band edges are those of the unstrained bulk crystals in HSE06, plus any spin–orbit shift from r²SCAN in VASP, lined up by the atoms' potentials in each slab's middle, and followed to the interface along any field there.", "check_against_measurements": {"summary": "The barriers were compared with published measurements on 249 pairs, whatever face was measured and with a pair's two barriers related by its measured gap, and were 0.45 eV off for electrons and 0.53 for holes (root mean square), with the largest misses on wide gaps. Their differences between two substrates under one metal beat predicting none, though for electrons only narrowly without the gaps of over 5 eV, but those between two metals on one substrate didn't: they were 0.44 eV off against 0.38, though 70% of those measured at 0.2 eV or more had the right sign. The works were compared with those of 62 pairs, mostly from liquid drops on ceramics or glass and then raised by 28% (the median by which the solid metals' calculated surface energies exceed their liquids' measured surface tensions), and were 0.76 J/m² too high on average, most of all on nitrides, SiC and diamond, and their differences were worse than predicting none (1.04 against 0.54 J/m²). The dipole is unchecked. Where two metals' barriers were calculated to differ by 0.65 eV or more, the measured difference was typically a third of that, so a ranking of metals is the calculation's, and may not hold in real contacts. The 25 electron barriers that were calculated at 0.6 eV or less, with 1.5 eV or more for holes, were 0.5 eV too low on average. About a fifth of the library was added after this comparison: most of its magnets, ordered alloys and semimetals, every crystal of over 24 atoms, and those with Pr, Nd or a noble gas. Eleven electron barriers with those metals, seven of them Cr's, were then 0.77 eV off, or 0.43 without Cr on BN, which was 2.2 eV too low. Three more were stopped unfinished.", "properties": {"electron barrier": {"bar": "missed, with an error in a change of substrate of 0.63 eV, against a bar of 0.40 and 1.31 for predicting no change", "least_change_taken_as_resolved": "0.65 eV"}, "hole barrier": {"bar": "missed, with an error in a change of substrate of 0.80 eV, against a bar of 0.40 and 1.71 for predicting no change", "least_change_taken_as_resolved": "0.8 eV"}}, "failed": {"a barrier's change between two metals on one substrate": "an error of 0.44 eV, against a bar of 0.40 and 0.38 for predicting no change", "work of separation": "an error in a change of 1.04 J/m², against a bar of 0.45 and 0.54 for predicting no change"}}, "known_limit": "Against measurements of liquid metals on crystals with a gap, this method's works of separation did worse than predicting no change. They are those of ideal, clean faces, and can be many times the measured ones, above all on diamond, SiC and nitrides. Where a line on other endings gives only their values, their warnings weren't printed. Such an ending may have a field, charge in its bands, next to no gap or rearranged atoms, as about half of those in a test of junctions did. Our DFT code often warns that a k-mesh, which is shifted off Γ, lacks the crystal's symmetry. For 107 bulk crystals with that warning, the HSE06 gaps were within 0.1 eV of VASP's. Its effect on the slabs is untested.", "warnings": ["Nothing tests whether the two crystals would react, or whether this interface could be grown. Other faces, endings or oxygen contents can give very different values."], "caution": "Some of these results are doubtful; see the notes after them.", "substrate": {"formula": "TiO2", "space_group": "I4_1/amd", "lattice_lengths_A": [3.785, 3.785, 9.516], "face": "(112)", "cells_in_the_ending": 1, "outer_planes_before_relaxing": "O₂, Ti₂ at 1.0 Å, O₂ at 1.9 Å, O₂ at 2.3 Å", "hse06_gap_eV": 3.59, "spin_orbit_coupling_included": false, "bare_ionisation_energy_eV": 8.77, "bare_electron_affinity_eV": 5.18}, "film": {"formula": "Ni3Si", "space_group": "Pm-3m", "lattice_lengths_A": [3.458, 3.458, 3.458], "face": "(100)", "cells_in_the_ending": 1, "outer_planes_before_relaxing": "Ni₂, NiSi at 1.7 Å", "bare_work_function_eV": 5.08}, "fit": "5 cells of Ni₃Si(100) on 2 of TiO₂(112), with [02-1] along [3-1-1], in 58.5 Å² and 176 atoms; the film is strained by −0.1% and −2.1% in the plane and +1.1% along its normal", "values": {"electron_barrier_eV": 0.22, "hole_barrier_eV": 3.38, "work_of_separation_J_per_m2": 1.68, "shortest_distance_across_A": 1.87, "interface_dipole_eV": -0.31}, "standard_errors": {"electron_barrier_eV": 0.2, "hole_barrier_eV": 0.2}, "definitions": {"electron_barrier_eV": "The substrate's conduction edge less the Fermi level.", "hole_barrier_eV": "The Fermi level less the substrate's valence edge.", "work_of_separation_J_per_m2": "The energy to part the interface into two relaxed slabs, with the film still strained.", "shortest_distance_across_A": "The shortest distance between an atom of the substrate and one of the film.", "interface_dipole_eV": "How far joining raises the film's levels against the substrate's, from where a common vacuum level puts them.", "standard_errors": "Rough allowances for tied endings, a field in a slab or charge in r²SCAN's bands. They aren't statistical, and leave out the method's own error."}, "search": ["the learned potential PET-MAD, with D3's dispersion, relaxed 32 placings of 2 pairs of endings, and has a work of separation of 1.64 J/m² for this one", "TiO₂ ends, before relaxing and in one cell of its face, in O₂, Ti₂ at 1.0 Å, O₂ at 1.9 Å, O₂ at 2.3 Å", "Ni₃Si ends, before relaxing and in one cell of its face, in Ni₂, NiSi at 1.7 Å"], "other_endings": ["in the same DFT with Ni₃Si ending in NiSi, Ni₂ at 1.7 Å, which ranks 0.54 J/m² behind: electron barrier 0.15 eV, hole barrier 3.44 eV, dipole −0.77 eV and work of separation 1.15 J/m²"], "bonding": "shortest distance across 1.87 Å (Ni–O, the film's atom first); contacts within 1.17 times their covalent radii and 0.7 Å of both atoms' shortest: Ni–O 13.7 per nm² at 1.87–1.97 Å, Ni–Ti 3.4 per nm² at 2.60–3.31 Å", "structure": {"cell_A": [[5.353, 5.459, 0.0], [-5.353, 5.459, 0.0], [0.0, 0.0, 46.08]], "symbols": "O O Ti Ti O O O O Ti Ti O O O O Ti Ti O O O O Ti Ti O O O O Ti Ti O O O O Ti Ti O O O O Ti Ti O O O O Ti Ti O O O O Ti Ti O O O O Ti Ti O O O O Ti Ti O O O O Ti Ti O O O O Ti Ti O O O O Ti Ti O O O O Ti Ti O O O O Ti Ti O O Ni Si Ni Ni Ni Si Ni Ni Ni Si Ni Ni Ni Si Ni Ni Ni Si Ni Ni Ni Si Ni Ni Ni Si Ni Ni Ni Si Ni Ni Ni Si Ni Ni Ni Si Ni Ni Ni Si Ni Ni Ni Si Ni Ni Ni Si Ni Ni Ni Si Ni Ni Ni Si Ni Ni Ni Si Ni Ni Ni Si Ni Ni Ni Si Ni Ni Ni Si Ni Ni Ni Si Ni Ni", "substrate_atoms": 96, "positions_from_the_learned_potential_A": [[4.09, 4.95, 7.13], [-0.08, 7.68, 7.13], [-1.13, 6.46, 8.12], [-0.22, 9.19, 8.12], [0.07, 0.15, 9.11], [-1.41, 8.34, 9.11], [1.33, 3.52, 9.38], [-2.67, 6.24, 9.37], [1.42, 5.18, 10.4], [-2.76, 7.91, 10.4], [2.69, 4.19, 11.37], [1.33, 1.46, 11.37], [-1.36, 7.58, 11.75], [0.02, 10.31, 11.75], [-1.34, 9.29, 12.71], [-0.0, 6.56, 12.71], [0.0, 8.29, 13.69], [-1.34, 5.56, 13.69], [-4.01, 6.25, 14.07], [2.68, 3.52, 14.07], [1.34, 2.52, 15.05], [2.68, 5.25, 15.05], [-2.68, 6.98, 16.02], [1.34, 4.25, 16.02], [4.01, 4.94, 16.41], [0.0, 7.67, 16.41], [-1.34, 6.67, 17.38], [0.0, 9.4, 17.38], [0.0, 5.67, 18.35], [-1.34, 8.4, 18.35], [1.34, 3.62, 18.74], [-2.68, 6.35, 18.74], [1.34, 5.35, 19.71], [-2.68, 8.08, 19.71], [2.73, 4.36, 20.66], [1.31, 1.63, 20.69], [-1.35, 7.72, 21.1], [0.02, 10.47, 21.1], [-1.3, 9.46, 22.01], [-0.0, 6.73, 22.04], [-0.1, 8.41, 23.13], [-1.22, 5.68, 23.15], [-3.97, 6.44, 23.34], [2.6, 3.76, 23.23], [1.42, 2.8, 24.22], [2.66, 5.54, 24.33], [-2.61, 7.28, 25.23], [1.45, 4.35, 25.31], [-1.26, 4.95, 7.13], [-0.08, 2.22, 7.13], [4.23, 6.46, 8.12], [-0.22, 3.73, 8.12], [0.07, 5.61, 9.11], [-1.41, 2.88, 9.11], [1.33, 8.97, 9.38], [2.68, 6.24, 9.37], [-3.93, 5.18, 10.4], [2.59, 7.91, 10.4], [-2.67, 4.19, 11.37], [1.33, 6.92, 11.37], [-1.36, 2.12, 11.75], [0.02, 4.85, 11.75], [-1.34, 3.83, 12.71], [-0.0, 1.1, 12.71], [-0.0, 2.83, 13.69], [4.01, 5.56, 13.69], [1.34, 6.25, 14.07], [-2.68, 3.52, 14.07], [1.34, 7.98, 15.05], [-2.68, 5.25, 15.05], [2.68, 6.98, 16.02], [-4.01, 4.25, 16.02], [-1.34, 4.94, 16.41], [-0.0, 2.21, 16.41], [4.01, 6.67, 17.38], [0.0, 3.94, 17.38], [-0.0, 0.21, 18.35], [-1.34, 2.94, 18.35], [1.34, 9.08, 18.74], [2.68, 6.35, 18.74], [-4.01, 5.35, 19.71], [2.68, 8.08, 19.71], [-2.65, 4.35, 20.69], [1.32, 7.08, 20.7], [-1.36, 2.27, 21.11], [0.02, 5.0, 21.11], [-1.35, 4.01, 22.05], [-0.02, 1.28, 22.04], [-0.12, 2.94, 23.12], [4.14, 5.67, 23.15], [1.36, 6.44, 23.38], [-2.74, 3.75, 23.33], [1.37, 8.25, 24.34], [-2.7, 5.55, 24.33], [2.78, 7.24, 25.24], [-4.0, 4.46, 25.32], [3.19, 6.32, 38.95], [2.12, 8.51, 38.81], [-1.63, 2.5, 37.17], [1.58, 6.87, 37.18], [3.19, 6.32, 35.43], [2.12, 8.51, 35.41], [-1.63, 2.5, 33.69], [1.58, 6.87, 33.69], [3.19, 6.32, 31.94], [2.12, 8.51, 31.94], [-1.63, 2.49, 30.21], [1.58, 6.87, 30.21], [3.17, 6.32, 28.48], [2.11, 8.49, 28.46], [-1.61, 2.5, 26.71], [1.55, 6.92, 26.73], [-4.3, 5.23, 38.95], [-0.02, 1.96, 38.81], [-3.77, 6.87, 37.17], [4.8, 5.78, 37.18], [-4.31, 5.23, 35.43], [-0.02, 1.96, 35.41], [-3.77, 6.87, 33.69], [4.8, 5.78, 33.69], [-4.31, 5.23, 31.94], [-0.02, 1.96, 31.94], [-3.77, 6.88, 30.22], [4.79, 5.78, 30.2], [-4.28, 5.26, 28.49], [-0.02, 1.96, 28.4], [-3.76, 6.88, 26.77], [4.79, 5.77, 26.81], [2.12, 3.05, 38.95], [1.05, 5.23, 38.81], [2.65, 4.69, 37.17], [0.51, 3.59, 37.18], [2.12, 3.05, 35.43], [1.05, 5.23, 35.41], [2.65, 4.69, 33.69], [0.51, 3.59, 33.69], [2.12, 3.05, 31.94], [1.05, 5.23, 31.94], [2.65, 4.68, 30.21], [0.51, 3.59, 30.2], [2.12, 3.04, 28.48], [1.04, 5.26, 28.47], [2.65, 4.7, 26.79], [0.45, 3.63, 26.75], [-0.02, 7.42, 38.95], [-1.09, 9.6, 38.81], [0.51, 9.05, 37.17], [-1.63, 7.96, 37.18], [-0.02, 7.42, 35.43], [-1.09, 9.6, 35.41], [0.51, 9.05, 33.69], [-1.63, 7.96, 33.69], [-0.02, 7.42, 31.94], [-1.09, 9.6, 31.94], [0.51, 9.07, 30.21], [-1.63, 7.96, 30.2], [-0.01, 7.47, 28.46], [-1.11, 9.6, 28.41], [0.49, 9.07, 26.76], [-1.57, 7.91, 26.7], [-1.09, 4.14, 38.95], [-2.16, 6.32, 38.81], [-0.56, 5.78, 37.17], [-2.7, 4.69, 37.18], [-1.09, 4.14, 35.43], [-2.16, 6.32, 35.41], [-0.56, 5.78, 33.69], [-2.7, 4.69, 33.69], [-1.09, 4.14, 31.94], [-2.16, 6.32, 31.94], [-0.56, 5.78, 30.18], [-2.7, 4.68, 30.21], [-1.13, 4.08, 28.46], [-2.15, 6.32, 28.45], [-0.56, 5.77, 26.85], [-2.67, 4.67, 26.74]], "relaxed_positions_A": [[4.09, 4.95, 7.13], [-0.08, 7.68, 7.13], [-1.13, 6.46, 8.12], [-0.22, 9.19, 8.12], [0.07, 0.15, 9.11], [-1.41, 8.34, 9.11], [1.33, 3.52, 9.38], [-2.67, 6.24, 9.37], [1.42, 5.18, 10.4], [-2.76, 7.91, 10.4], [2.69, 4.19, 11.37], [1.33, 1.46, 11.37], [-1.36, 7.58, 11.75], [0.02, 10.31, 11.75], [-1.34, 9.29, 12.71], [0.0, 6.56, 12.71], [0.0, 8.29, 13.69], [-1.34, 5.56, 13.69], [-4.01, 6.25, 14.07], [2.68, 3.52, 14.07], [1.34, 2.52, 15.05], [2.68, 5.25, 15.05], [-2.68, 6.98, 16.02], [1.34, 4.25, 16.02], [4.01, 4.94, 16.41], [0.0, 7.67, 16.41], [-1.34, 6.67, 17.38], [0.0, 9.4, 17.38], [0.0, 5.67, 18.35], [-1.34, 8.4, 18.35], [1.34, 3.62, 18.74], [-2.68, 6.35, 18.74], [1.34, 5.35, 19.71], [-2.68, 8.08, 19.71], [2.71, 4.36, 20.66], [1.33, 1.63, 20.69], [-1.33, 7.75, 21.09], [0.01, 10.49, 21.09], [-1.31, 9.48, 22.01], [0.0, 6.76, 22.04], [-0.06, 8.45, 23.11], [-1.25, 5.72, 23.12], [-3.98, 6.44, 23.35], [2.63, 3.76, 23.27], [1.41, 2.79, 24.24], [2.66, 5.52, 24.31], [-2.64, 7.25, 25.27], [1.49, 4.32, 25.35], [-1.26, 4.95, 7.13], [-0.08, 2.22, 7.13], [4.23, 6.46, 8.12], [-0.22, 3.73, 8.12], [0.07, 5.61, 9.11], [-1.41, 2.88, 9.11], [1.33, 8.97, 9.38], [2.68, 6.24, 9.37], [-3.93, 5.18, 10.4], [2.59, 7.91, 10.4], [-2.67, 4.19, 11.37], [1.33, 6.92, 11.37], [-1.36, 2.12, 11.75], [0.02, 4.85, 11.75], [-1.34, 3.83, 12.71], [0.0, 1.1, 12.71], [0.0, 2.83, 13.69], [4.01, 5.56, 13.69], [1.34, 6.25, 14.07], [-2.68, 3.52, 14.07], [1.34, 7.98, 15.05], [-2.68, 5.25, 15.05], [2.68, 6.98, 16.02], [-4.01, 4.25, 16.02], [-1.34, 4.94, 16.41], [0.0, 2.21, 16.41], [4.01, 6.67, 17.38], [0.0, 3.94, 17.38], [0.0, 0.21, 18.35], [-1.34, 2.94, 18.35], [1.34, 9.08, 18.74], [2.68, 6.35, 18.74], [-4.01, 5.35, 19.71], [2.68, 8.08, 19.71], [-2.66, 4.36, 20.69], [1.34, 7.08, 20.7], [-1.35, 2.29, 21.09], [0.01, 5.02, 21.1], [-1.34, 4.03, 22.04], [-0.01, 1.3, 22.03], [-0.1, 2.98, 23.1], [4.12, 5.71, 23.13], [1.35, 6.44, 23.41], [-2.7, 3.75, 23.37], [1.38, 8.26, 24.33], [-2.7, 5.54, 24.32], [2.76, 7.21, 25.27], [-4.02, 4.46, 25.35], [3.17, 6.32, 38.99], [2.1, 8.51, 38.85], [-1.65, 2.5, 37.22], [1.57, 6.87, 37.22], [3.17, 6.32, 35.47], [2.1, 8.51, 35.46], [-1.65, 2.5, 33.73], [1.57, 6.87, 33.73], [3.17, 6.32, 31.98], [2.1, 8.51, 31.98], [-1.65, 2.49, 30.25], [1.56, 6.87, 30.24], [3.15, 6.33, 28.5], [2.09, 8.5, 28.5], [-1.63, 2.5, 26.71], [1.52, 6.93, 26.75], [-4.32, 5.23, 38.99], [-0.04, 1.95, 38.85], [-3.79, 6.87, 37.22], [4.78, 5.78, 37.22], [-4.32, 5.23, 35.47], [-0.04, 1.96, 35.46], [-3.79, 6.87, 33.73], [4.78, 5.78, 33.73], [-4.32, 5.23, 31.98], [-0.04, 1.95, 31.98], [-3.79, 6.87, 30.25], [4.77, 5.78, 30.23], [-4.29, 5.25, 28.52], [-0.04, 1.96, 28.45], [-3.8, 6.87, 26.78], [4.77, 5.78, 26.85], [2.1, 3.05, 38.99], [1.03, 5.23, 38.85], [2.64, 4.68, 37.22], [0.5, 3.59, 37.22], [2.1, 3.05, 35.47], [1.03, 5.23, 35.46], [2.64, 4.68, 33.73], [0.5, 3.59, 33.73], [2.1, 3.05, 31.98], [1.03, 5.23, 31.98], [2.64, 4.68, 30.23], [0.5, 3.6, 30.22], [2.1, 3.03, 28.49], [1.0, 5.25, 28.5], [2.65, 4.7, 26.84], [0.4, 3.64, 26.72], [-0.04, 7.41, 38.99], [-1.11, 9.6, 38.85], [0.5, 9.05, 37.22], [-1.65, 7.96, 37.22], [-0.04, 7.41, 35.47], [-1.11, 9.6, 35.46], [0.5, 9.05, 33.73], [-1.65, 7.96, 33.73], [-0.04, 7.41, 31.98], [-1.11, 9.6, 31.98], [0.49, 9.07, 30.25], [-1.65, 7.95, 30.23], [-0.02, 7.48, 28.49], [-1.11, 9.59, 28.47], [0.46, 9.08, 26.76], [-1.58, 7.91, 26.71], [-1.11, 4.14, 38.99], [-2.18, 6.32, 38.85], [-0.57, 5.78, 37.22], [-2.72, 4.68, 37.22], [-1.11, 4.14, 35.47], [-2.18, 6.32, 35.46], [-0.57, 5.78, 33.73], [-2.72, 4.68, 33.73], [-1.11, 4.14, 31.98], [-2.18, 6.32, 31.98], [-0.58, 5.77, 30.2], [-2.71, 4.68, 30.25], [-1.15, 4.06, 28.49], [-2.17, 6.32, 28.49], [-0.59, 5.79, 26.89], [-2.67, 4.67, 26.77]], "largest_force_eV_per_A": 0.027}, "notes_on_the_results": {"warnings": ["The Fermi level has reached r²SCAN's own conduction band, whose carriers hold it back, so the barriers are less sure. The edges are read just behind the relaxed atoms."]}, "run_times": ["structure search with the learned potential PET-MAD and D3 (176 atoms): 269 s on 16 vCPUs (Intel Xeon).", "r²SCAN+rVV10 potentials and edges of a bulk crystal in our DFT code (6 atoms): 7 s on 16 vCPUs (Intel Xeon).", "HSE06 band edges of a bulk crystal in our DFT code (6 atoms): 8 s on 16 vCPUs (AMD EPYC).", "r²SCAN+rVV10 relaxation of a slab in our DFT code, 5 runs (80 to 176 atoms): 37 to 304 s each on 16 vCPUs (AMD EPYC).", "r²SCAN+rVV10 single point of a slab in our DFT code, 5 runs (80 to 176 atoms): 34 to 1,897 s each on 16 vCPUs (AMD EPYC, Intel Xeon)."]}